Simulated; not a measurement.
{"reaction": "Ir(hfac)(CO)2 + H2O → IrH(hfac)(OH)(CO)2", "what": "Oxidative addition in the gas: the metal inserts into the O–H bond of H2O.", "abbreviations": {"hfac": "hexafluoroacetylacetonate, C5HO2F6"}, "about": "One reaction of two uncharged molecules in the gas. The first is a precursor for atomic layer or chemical vapour deposition, a fragment of one or the product of its earlier exchanges, and the other a co-reactant, etchant, by-product or radical that it may meet. Such reactions run where doses overlap, and are only analogues of those on a surface. The reaction was listed by rule, so the same pair may react faster in another way, and its molecules may never have been made. Each is taken as a monomer, though some, such as BH3 and many of Al's, dimerise. Formulas show which atoms are joined, and no multiple bonds.", "method": {"program": "PySCF 2.15.1, in Gaussian basis sets with density fitting. Elements beyond Kr have scalar-relativistic core potentials, and lighter ones no relativity.", "search": "The learned potential OrbMol-v2 searched each molecule's shapes, conformers and spins. It sought the path from random guesses with the bonds half made, and by drawing the free molecules together, and followed each saddle down on both sides. Isomers of one complex are taken to interconvert freely.", "structures": "The lowest few forms of each molecule and the lowest path's saddles were relaxed in ωB97X-D3(BJ), in def2-TZVP with def2-SVP on C and H. So were that path's intermediates, and the reactants' complex and the deepest one where the potential binds them by over 34 kJ/mol, in one whole spin. That functional also gave the harmonic vibrations (by finite differences), the dipoles, the Mayer bond orders and the Hirshfeld charges, whose free atoms are spherical, spin-restricted Hartree–Fock ones.", "energies": "Single points on those structures in def2-TZVPD, with no counterpoise correction. ωB97M-V is the main method, and each molecule has the spin that is lowest in it. Open shells are unrestricted, and so is a singlet saddle, pair's complex or molecule with a partly filled d shell, where ωB97X-D3(BJ) finds that lower. Those states were tested for stability only in that functional, from which the others start. The d⁰ molecules of Cr, Ru and Os were tested too, unless a doubt says otherwise, but are taken as open shells only where all four functionals prefer that by 8 kJ/mol or more, since exact exchange favours it. Other singlet molecules are restricted and untested. r²SCAN has no exact exchange, and usually puts barriers too low. Spin–orbit coupling is left out, but for the levels of free O, OH and halogen atoms, which are from separate first-order PBE0 runs in our DFT code.", "thermal_terms": "Ideal gases at 1 bar, of rigid rotors with unscaled harmonic vibrations, each in one conformer. The entropy of modes under about 100 cm⁻¹ is damped by Grimme's formula. All the methods share these terms.", "rates": "Transition-state theory from the free reactants over each saddle, with Eckart's tunnelling. That is in series with their meeting, as hard spheres 5 Å across, and with the products' parting, by detailed balance with such a meeting (or for a single product, with its falling apart at kT/h). They're forward rates, in the limit of high pressure, with any complex in a steady state. An error of 10 kJ/mol changes one eightfold at 300 °C. The shared entropies' error can be tenfold too, and isn't in the spread."}, "known_errors": ["Against measurements on small molecules, ωB97M-V missed three of our five marks. Its reaction enthalpies are off by 7 kJ/mol on average (8%) in 27 cases with no transition metal, which passed, and by 20 (24%) in 14 with one, which missed. Its 16 rates of abstraction are off threefold on average, which passed. Its 12 other rates are off twentyfold, and their changes between like cases by 106%, which missed. The worst are its only two of transition metals: Ti(NMe2)4 with NH3 is ten million times too slow, for no known reason, and Fe(CO)4 with H2, which changes spin, 20,000 times too fast. Its 20 activation energies are off by 7 kJ/mol (42%), which missed. In that order CCSD(T), which lacks that Ti case, is off by 6%, 16%, elevenfold, eightfold and 21%. Four more cases have no calculated rate. Nearly all the rates are of silanes and germanes, and none is of Mo, W, Ru, Rh or Ir, nor of an exchange between centres, a silylation, an addition to an oxo or a transfer of O.", "In 47 random cases with a rate, most of them small, a separate search from other random starts gave one over ten times higher in 1 (2%), by 300,000 times, and over ten times lower in 2.", "DFT refines only the potential's lowest saddle for a stage, unless that fails. "], "molecules": {"Ir(hfac)(CO)2": {"spin": "singlet", "charges_e": ["Ir +0.10"], "dipole_D": 0.32, "symmetry_number": 2}, "H2O": {"spin": "singlet", "reacting_bonds": ["O–H 0.96 Å, order 1.00"], "dipole_D": 2.05, "symmetry_number": 2}, "IrH(hfac)(OH)(CO)2": {"spin": "singlet", "reacting_bonds": ["Ir–O 1.98 Å, order 0.80", "Ir–H 1.57 Å, order 0.89"], "charges_e": ["Ir +0.29"], "dipole_D": 3.02, "symmetry_number": 1}}, "the_parted_bond_in_the_product": "O–H 2.58 Å, order 0.00", "reaction_enthalpy_at_298_K_kJ_mol": {"ωB97M-V": 33.1, "PW6B95-D3(BJ)": 47.3, "PBE0-D3(BJ)": 41.1, "r²SCAN-D4": 20.0, "range": "27.3 kJ/mol, 77% of their mean size", "signs": "agree"}, "of_which_zero_point_kJ_mol": 4.7, "reaction_entropy_at_298_K_J_mol_K": -147.0, "ωB97M-V_reaction_free_energy_at_1_bar_kJ_mol": {"100 °C": 88.1, "200 °C": 102.9, "300 °C": 117.6, "400 °C": 132.0}, "paths": [{"whole_spin": "singlet", "tries": 240, "path": "The lowest found. A lower one may exist.", "stages": [{"saddle_between": "the reactants' complex and the product, by descents on the potential, whose saddle is like this one", "imaginary_mode_cm-1": "1337i", "enthalpy_over_the_free_reactants_at_298_K_kJ_mol": {"ωB97M-V": 156.2, "PW6B95-D3(BJ)": 163.0, "PBE0-D3(BJ)": 154.4, "r²SCAN-D4": 134.7, "range": "28.3 kJ/mol, 19% of their mean size", "signs": "agree"}, "of_which_zero_point_kJ_mol": -2.7, "entropy_at_298_K_J_mol_K": -140.2, "parting": ["O–H 1.38 Å, order 0.38"], "forming": ["Ir–O 2.07 Å, order 0.59", "Ir–H 1.65 Å, order 0.60"], "charge_on_the_first_reactants_atoms_e": 0.04, "structure_Å": "Ir 0.00 0.00 0.00; C 1.47 1.14 0.26; O 2.40 1.79 0.37; C -1.01 1.39 -0.71; O -1.64 2.23 -1.14; O -0.74 0.01 2.29; C -0.30 -0.74 3.15; C 0.68 -1.77 3.00; H 0.98 -2.33 3.89; C 1.24 -2.13 1.80; O 1.07 -1.65 0.62; C 2.23 -3.32 1.76; F 3.43 -2.89 1.33; F 1.79 -4.26 0.90; F 2.40 -3.90 2.96; C -0.91 -0.60 4.57; F -1.53 0.57 4.72; F 0.04 -0.69 5.52; F -1.80 -1.58 4.78; O -1.28 -1.40 -0.82; H -0.20 -0.79 -1.43; H -0.95 -2.26 -0.55"}]}], "rates": {"°C": [100, 200, 300, 400], "log10_rate_constant_cm3_per_molecule_and_s": {"ωB97M-V": [-35.0, -30.5, -27.5, -25.4], "PW6B95-D3(BJ)": [-36.0, -31.3, -28.1, -25.9], "PBE0-D3(BJ)": [-34.8, -30.3, -27.4, -25.2], "r²SCAN-D4": [-32.0, -28.2, -25.6, -23.7], "range": [4.0, 3.1, 2.5, 2.2]}, "ωB97M-V_log10_chance_per_collision": [-25.8, -21.3, -18.3, -16.2], "ωB97M-V_limited_at_300_°C_by": "a saddle", "ωB97M-V_tunnelling_factor_at_the_highest_saddle": [4.1, 2.2, 1.7, 1.4]}, "doubts": ["A single product has to lose its energy in collisions, so at a reactor's low pressure the rate can be far lower, or the product may fall apart in another way."], "run_times": ["search over shapes, conformers and spins, with the learned potential OrbMol-v2, 3 runs (3 to 22 atoms): 13 to 159 s each on 4 vCPUs (AMD EPYC, Intel Xeon).", "ωB97X-D3(BJ) relaxations and vibrations, and single points in four functionals, in PySCF, 2 runs (19 to 22 atoms): 2,594 to 3,797 s each on 32 vCPUs (AMD EPYC).", "ωB97X-D3(BJ) relaxations and vibrations, and single points in four functionals, in PySCF (3 atoms): 18 s on 4 vCPUs (AMD EPYC).", "search for a reaction's path, with the learned potential OrbMol-v2, 3 runs (22 atoms): 431 to 1,306 s each on 16 vCPUs (AMD EPYC, Intel Xeon).", "ωB97X-D3(BJ) saddle search and vibrations, and single points in four functionals, in PySCF (22 atoms): 4,281 s on 32 vCPUs (Intel Xeon)."]}